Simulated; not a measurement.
{"series": "Adsorption of pyridine on β-Si₃N₄(0001)", "what_changes": "how the surface is ended", "about": "These values are gathered from the members' own records, and the series may have further members that aren't given here. A pair of members is compared in the methods that have both. The methods disagree on it if two put it in opposite orders, each by more than any stated margin, and it's otherwise too close to tell if one is within that margin. Signs are counted likewise. A percentage is null where the mean size is within the margin. Agreement between methods doesn't show that they're right.", "quantities": [{"quantity": "adsorption energy, in eV", "methods_and_checks": ["Plane-wave PAW DFT, with one adsorbate in a periodic slab's cell. A learned potential proposed the poses, r²SCAN+rVV10 relaxed the best, and the other functionals took its lowest structure, which they relaxed again on metals and left as it was elsewhere, so another form may be lower in them. Each value is for the lowest structure found in which the adsorbate stays whole, counted from the clean slab and the free adsorbate, and is negative for binding. A member that reacted in every start, or in effect in its lowest structure, is missing. Reactions weren't searched for and no barrier was calculated, so a member with no remark on a lower product may be only metastable too. Members can also differ in their cell, as each one's coverage shows, and unlike surfaces in their slab's thickness and in how fully they're ended."], "members": [{"member": "bare β-Si₃N₄(0001)", "note": "0.7 per nm²; N bonded to the surface's Si at 1.75 Å; counted from a metastable form of the clean slab; its class is unchecked against measurements", "r²SCAN+rVV10": -4.9, "rev-vdW-DF2": -4.51, "RPBE-D3": -3.94, "HSE06-D3": -5.54, "ωB97M-V": -5.31}, {"member": "β-Si₃N₄(0001) with 6.0 Cl and 6.0 NH per nm²", "note": "0.7 per nm²; no bond to the surface; its class is unchecked against measurements", "r²SCAN+rVV10": -0.33, "rev-vdW-DF2": -0.3, "RPBE-D3": -0.33, "HSE06-D3": -0.38, "ωB97M-V": -0.38}, {"member": "β-Si₃N₄(0001) with 6.0 F and 6.0 NH per nm²", "note": "0.7 per nm²; no bond to the surface; its class is unchecked against measurements", "r²SCAN+rVV10": -0.5, "rev-vdW-DF2": -0.43, "RPBE-D3": -0.47, "HSE06-D3": -0.52, "ωB97M-V": -0.53}, {"member": "β-Si₃N₄(0001) with 6.0 Si–H and 6.0 NH per nm²", "note": "0.7 per nm²; no bond to the surface; its class is unchecked against measurements", "r²SCAN+rVV10": -0.49, "rev-vdW-DF2": -0.46, "RPBE-D3": -0.52, "HSE06-D3": -0.58, "ωB97M-V": -0.55}, {"member": "β-Si₃N₄(0001) with 6.0 NH₂ and 6.0 NH per nm²", "note": "0.7 per nm²; no bond to the surface; its class is unchecked against measurements", "r²SCAN+rVV10": -0.42, "rev-vdW-DF2": -0.35, "RPBE-D3": -0.43, "HSE06-D3": -0.45, "ωB97M-V": -0.46}, {"member": "β-Si₃N₄(0001) with 6.0 OH and 6.0 NH per nm²", "note": "0.7 per nm²; hydrogen-bonded; counted from a metastable form of the clean slab; its class is unchecked against measurements", "r²SCAN+rVV10": -0.79, "rev-vdW-DF2": -0.76, "RPBE-D3": -0.73, "HSE06-D3": -0.83, "ωB97M-V": -0.76}], "agreement": {"margin": 0.05, "all methods": {"on_each_member's_sign": {"agree": 6, "disagree": 0}, "on_each_pair's_order": {"agree": 12, "disagree": 0, "too_close_to_tell": 3}}, "rev-vdW-DF2 against r²SCAN+rVV10": {"on_each_member's_sign": {"agree": 6, "disagree": 0}, "on_each_pair's_order": {"agree": 13, "disagree": 0, "too_close_to_tell": 2}, "mean_difference": 0.103, "mean_absolute_difference_as_percent_of_the_mean_size": 8.3, "mean_absolute_difference_in_changes_between_members_as_percent_of_their_mean_size": 8.2}, "RPBE-D3 against r²SCAN+rVV10": {"on_each_member's_sign": {"agree": 6, "disagree": 0}, "on_each_pair's_order": {"agree": 13, "disagree": 0, "too_close_to_tell": 2}, "mean_difference": 0.168, "mean_absolute_difference_as_percent_of_the_mean_size": 14.7, "mean_absolute_difference_in_changes_between_members_as_percent_of_their_mean_size": 21.7}, "HSE06-D3 against r²SCAN+rVV10": {"on_each_member's_sign": {"agree": 6, "disagree": 0}, "on_each_pair's_order": {"agree": 14, "disagree": 0, "too_close_to_tell": 1}, "mean_difference": -0.145, "mean_absolute_difference_as_percent_of_the_mean_size": 11.7, "mean_absolute_difference_in_changes_between_members_as_percent_of_their_mean_size": 13.7}, "ωB97M-V against r²SCAN+rVV10": {"on_each_member's_sign": {"agree": 6, "disagree": 0}, "on_each_pair's_order": {"agree": 14, "disagree": 0, "too_close_to_tell": 1}, "mean_difference": -0.0933, "mean_absolute_difference_as_percent_of_the_mean_size": 8.3, "mean_absolute_difference_in_changes_between_members_as_percent_of_their_mean_size": 9.6}}}]}